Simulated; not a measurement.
{"formula": "ZnSb2H4F16", "space_group": "P-1", "property": "effective masses", "method": {"name": "r²SCAN+rVV10 without spin–orbit coupling or phonons, as the bare bands' conductivity masses, averaged over each edge's carriers at 300 K", "program": "The DFT code and BoltzTraP2 26.3.1", "known_error": "We have no test on bands as narrow as its holes', whose masses depend strongly on the functional, and whose real carriers often hop as small polarons, while in our tests the electrons' masses of 12 semiconductors were 8% off HSE06's."}, "notes": ["A carrier's mass is the harmonic mean over directions.", "The distance to the next band is the least at one k-point, among the states within 0.1 eV of the edge.", "Values are capped at 50 mₑ. A heavier mass is only rough, and the interpolation's noise can make it far too light.", "Coordinates of k are in the reciprocal axes of the conventional cell.", "The remaining notes are on the crystal's structure and ground state.", "The gap of a halide in r²SCAN+rVV10 is typically 25 to 35% too narrow, by our tests."], "caution": "Some of these results are doubtful; see the notes after them.", "structure": {"cell": {"a": 4.983, "b": 5.897, "c": 8.991, "alpha": 96.24, "beta": 94.58, "gamma": 91.13}, "sites": [["Zn", "1a", 0, 0, 0], ["Sb", "2i", 0.4517, 0.6902, 0.7432], ["H", "2i", 0.028, 0.7643, 0.4632], ["H", "2i", 0.0819, 0.792, 0.2396], ["F", "2i", 0.0591, 0.1832, 0.6249], ["F", "2i", 0.1553, 0.7889, 0.1412], ["F", "2i", 0.1225, 0.6727, 0.6178], ["F", "2i", 0.2253, 0.2611, 0.1204], ["F", "2i", 0.3054, 0.9461, 0.8645], ["F", "2i", 0.3019, 0.5039, 0.8713], ["F", "2i", 0.3976, 0.5592, 0.3628], ["F", "2i", 0.405, 0.1016, 0.3727]], "relaxed_in": "r²SCAN+rVV10", "starting_structure": "a guess, made by putting other elements into another crystal's structure, and relaxing or resizing it with learned potentials"}, "values": {"electron_mass_mₑ": 0.82, "electron_masses_by_direction_mₑ": {"at 10° from [011]": 0.77, "at 8° from a": 0.81, "at 23° from b": 0.88}, "electron_density_of_states_mass_mₑ": 0.8, "effective_density_of_conduction_states_at_300_K_per_cm3": 1.8e+19, "conduction_bottom_at": "Γ", "distance_to_the_next_conduction_band_eV": 0.92, "hole_mass_mₑ": 18, "hole_masses_by_direction_mₑ": {"at 3° from [1−11]": 7.7, "at 7° from [1−1−1]": 36, "at 10° from [110]": "over 50"}, "hole_density_of_states_mass_mₑ": 18, "effective_density_of_valence_states_at_300_K_per_cm3": 1.9e+21, "valence_top_at": "zone-boundary point k = (0.5, 0.5, −0.5)", "distance_to_the_next_valence_band_eV": 0.11}, "ground_state": {"method": "r²SCAN+rVV10", "program": "dft", "energy_above_hull_meV_per_atom": 0, "magnetic_order": "none"}, "notes_on_the_results": {"notes": ["Holes, whose edge lies at the zone-boundary point k = (0.5, 0.5, −0.5): 7.70 mₑ at 3° from [1−11], 35.8 at 7° from [1−1−1] and 160 at 10° from [110], with a harmonic mean of 18.3. Their density-of-states mass, with all bands and valleys, is 17.9 mₑ. At the edge's own wavevector, the next band lies 0.22 eV lower. Among the states within 0.1 eV of the edge, that vertical distance falls to about 0.11 eV.", "HSE06 puts the valence top at zone-boundary point k = (0, 0, 0.5), so the holes' masses may differ from these."]}, "run_times": {"this_property": ["r²SCAN+rVV10 single point with band energies, 5 runs (23 atoms, 36 k-points): from 7 s (bands at 204 k-points) to 15 s (bands at 320 k-points) on 16 vCPUs, summing to 57 s.", "BoltzTraP2, band interpolation and Boltzmann transport (23 atoms, 7 bands, 577 irreducible k-points): 17 s on 4 vCPUs (Intel Xeon).", "Together these used 16 vCPU-minutes."]}}